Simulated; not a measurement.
{"formula": "Y2PdGa10", "space_group": "I4/mmm", "property": "Bader charges", "method": {"name": "r²SCAN, with Bader's analysis of the density", "program": "our DFT code", "known_error": "In our tests on over 100 crystals, our DFT code's and VASP's mean charges of an element differed by 0.01 e in the median, and by about 0.3 e at most, in perchlorates, where our DFT code's match a calculation with all the electrons."}, "notes": ["Sites are numbered by element in the order of the structure's list, and are given only where an element's atoms differ by 0.05 e or more.", "A Bader charge is not an oxidation state: in a salt it's usually smaller, and in an alloy it also counts how the atoms share the space.", "Our own script averages the atoms' charges, and gives any maximum of the density on a bond between two like atoms of a non-metal or metalloid to those atoms.", "Electrons between the atoms, as in an electride, count as an atom's unless the density has a maximum there."], "values": {"mean_charges_e": {"Y": 1.67, "Pd": -0.96, "Ga": -0.24}, "charges_of_unlike_sites_e": {"Ga1": -0.19, "Ga2": -0.49, "Ga3": -0.63, "Ga4": 0.05}, "mean_basin_volumes_Å3": {"Y": 17.6, "Pd": 19.4, "Ga": 19.0}}, "structure": {"cell": {"a": 4.322, "c": 26.14}, "sites": [["Y", "4e", 0, 0, 0.1404], ["Pd", "2a", 0, 0, 0], ["Ga", "4d", 0, 0.5, 0.25], ["Ga", "4e", 0, 0, 0.3034], ["Ga", "4e", 0, 0, 0.3945], ["Ga", "8g", 0, 0.5, 0.0516]], "relaxed_in": "r²SCAN", "starting_structure": "a guess, made by putting other elements into another crystal's structure, and relaxing or resizing it with learned potentials"}, "ground_state": {"method": "r²SCAN", "program": "our DFT code", "energy_above_hull_meV_per_atom": 35, "magnetic_order": "none"}, "run_times": {"this_property": ["Our DFT code, r²SCAN single point with Bader charges (13 atoms, 400 k-points): 35 s on 4 vCPUs (AMD EPYC)."]}}